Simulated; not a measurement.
{"series": "Selective deposition: each precursor on a layer of IiPr [1,3-diisopropylimidazol-2-ylidene] on bare Mo(110)", "what_changes": "the precursor", "about": "These values are gathered from the members' own records, and the series may have further members that aren't given here. A pair of members is compared in the methods that have both. The methods disagree on it if two put it in opposite orders, each by more than any stated margin, and it's otherwise too close to tell if one is within that margin. Signs are counted likewise. A percentage is null where the mean size is within the margin. Agreement between methods doesn't show that they're right.", "quantities": [{"quantity": "the whole precursor's adsorption energy on the full layer, in eV", "methods_and_checks": ["Plane-wave PAW DFT on slabs in the DFT code. Learned potentials proposed the structures, r²SCAN+rVV10 converged them, and any other method is a single point on those. Energies have no zero-point terms. Each member has the fastest of its searched reactions, by transition-state theory at 250 °C and 10 Pa, so the sort can change along the series. A product can fall back until its by-product leaves, or until a further step uses it up, which is assumed to take a second. An H atom that splits off an arriving molecule on a metal is assumed not to return. The layer is one packing in a small periodic cell, on an ideal slab, and a missing molecule repeats in every cell. A real layer has a range of gaps, and boundaries and dirt, and can spread aside to make room. A co-reactant can also change it, as by hydrolysing a silane's remaining ligands. So these numbers don't say whether a real film grows. No barrier in a layer has been checked against a measurement. Forty cases on layers were searched again, from another seed and with twice the effort. In r²SCAN+rVV10, 76 bound states moved by 0.06 eV on average (5% of the binding), and three were lower by 0.2 to 0.9 eV. 126 reactions' tops moved by 0.15 eV (13% of their mean distance from the gas's level): 12 were lower by 0.2 to 1.3 eV, and 14 higher by 0.2 to 1.0. So the fastest rate at 250 °C moved over a hundredfold on 17 of 75 faces. Both searches share their potentials and their rules for sites, and can miss the same path. These are calculated steps on ideal slabs, and no forecast of whether or where a film grows, even where the methods agree. A rule that we built on such steps called 22 of 50 published cases of selective deposition rightly (44%), where always saying “no selectivity” gets 25."], "members": [{"member": "MoCl₅ [molybdenum pentachloride]", "note": "It's held by a transfer of charge, with no bond, and so this depends on its coverage.", "r²SCAN+rVV10": -2.66, "rev-vdW-DF2": -2.16, "optB88-vdW": -2.43}, {"member": "MoO₂Cl₂ [dichlorodioxomolybdenum]", "note": "It's held by a transfer of charge, with no bond, and so this depends on its coverage.", "r²SCAN+rVV10": -1.46, "rev-vdW-DF2": -1.2, "optB88-vdW": -1.45}], "agreement": {"margin": 0.1, "all methods": {"on_each_member's_sign": {"agree": 2, "disagree": 0}, "on_each_pair's_order": {"agree": 1, "disagree": 0}}, "rev-vdW-DF2 against r²SCAN+rVV10": {"on_each_member's_sign": {"agree": 2, "disagree": 0}, "on_each_pair's_order": {"agree": 1, "disagree": 0}, "mean_difference": 0.38, "mean_absolute_difference_as_percent_of_the_mean_size": 18.4, "mean_absolute_difference_in_changes_between_members_as_percent_of_their_mean_size": 20.0}, "optB88-vdW against r²SCAN+rVV10": {"on_each_member's_sign": {"agree": 2, "disagree": 0}, "on_each_pair's_order": {"agree": 1, "disagree": 0}, "mean_difference": 0.12, "mean_absolute_difference_as_percent_of_the_mean_size": 5.8, "mean_absolute_difference_in_changes_between_members_as_percent_of_their_mean_size": 18.3}}}, {"quantity": "the energy of the fastest reaction's top on the full layer, from the reactants, in eV", "methods_and_checks": ["Plane-wave PAW DFT on slabs in the DFT code. Learned potentials proposed the structures, r²SCAN+rVV10 converged them, and any other method is a single point on those. Energies have no zero-point terms. Each member has the fastest of its searched reactions, by transition-state theory at 250 °C and 10 Pa, so the sort can change along the series. A product can fall back until its by-product leaves, or until a further step uses it up, which is assumed to take a second. An H atom that splits off an arriving molecule on a metal is assumed not to return. The layer is one packing in a small periodic cell, on an ideal slab, and a missing molecule repeats in every cell. A real layer has a range of gaps, and boundaries and dirt, and can spread aside to make room. A co-reactant can also change it, as by hydrolysing a silane's remaining ligands. So these numbers don't say whether a real film grows. No barrier in a layer has been checked against a measurement. Forty cases on layers were searched again, from another seed and with twice the effort. In r²SCAN+rVV10, 76 bound states moved by 0.06 eV on average (5% of the binding), and three were lower by 0.2 to 0.9 eV. 126 reactions' tops moved by 0.15 eV (13% of their mean distance from the gas's level): 12 were lower by 0.2 to 1.3 eV, and 14 higher by 0.2 to 1.0. So the fastest rate at 250 °C moved over a hundredfold on 17 of 75 faces. Both searches share their potentials and their rules for sites, and can miss the same path. These are calculated steps on ideal slabs, and no forecast of whether or where a film grows, even where the methods agree. A rule that we built on such steps called 22 of 50 published cases of selective deposition rightly (44%), where always saying “no selectivity” gets 25."], "members": [{"member": "MoCl₅ [molybdenum pentachloride]", "note": "MoCl₅ → MoCl₄* + Cl*. Its top is a constrained structure, and no saddle.", "r²SCAN+rVV10": -2.71, "rev-vdW-DF2": -1.87, "optB88-vdW": -2.14}, {"member": "MoO₂Cl₂ [dichlorodioxomolybdenum]", "note": "MoO₂Cl₂ → MoOCl₂* + O*. Its top is a constrained structure, and no saddle. Somewhere on its path inhibitors have moved across the face, with no barrier calculated for that. Somewhere on its path other bonds changed too, or an inhibitor was pushed up.", "r²SCAN+rVV10": -1.16, "rev-vdW-DF2": -0.74, "optB88-vdW": -1.0}], "agreement": {"margin": 0.1, "all methods": {"on_each_member's_sign": {"agree": 2, "disagree": 0}, "on_each_pair's_order": {"agree": 1, "disagree": 0}}, "rev-vdW-DF2 against r²SCAN+rVV10": {"on_each_member's_sign": {"agree": 2, "disagree": 0}, "on_each_pair's_order": {"agree": 1, "disagree": 0}, "mean_difference": 0.63, "mean_absolute_difference_as_percent_of_the_mean_size": 32.6, "mean_absolute_difference_in_changes_between_members_as_percent_of_their_mean_size": 27.1}, "optB88-vdW against r²SCAN+rVV10": {"on_each_member's_sign": {"agree": 2, "disagree": 0}, "on_each_pair's_order": {"agree": 1, "disagree": 0}, "mean_difference": 0.365, "mean_absolute_difference_as_percent_of_the_mean_size": 18.9, "mean_absolute_difference_in_changes_between_members_as_percent_of_their_mean_size": 26.5}}}]}